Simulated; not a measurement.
{"material": "I-42d CuInSe₂(110) on R-3m NaTmS₂(10-14)", "family": "junctions of semiconductors and insulators", "design": {"substrate": "NaTmS2", "film": "CuInSe2", "fit": 1}, "method": "One abrupt interface between two stoichiometric slabs in vacuum, at 0 K, with the film strained to the substrate. Each crystal was relaxed beforehand in r²SCAN+rVV10 in VASP. The learned potential PET-MAD ranked its faces and endings, and with D3 chose the arrangement, and but for a ferromagnet set the film's thinning and inner displacements and each slab's far face, which DFT holds as they are. r²SCAN+rVV10 in our DFT code (PAW, 480 eV, dipole correction) relaxed up to 6 Å on each side of the interface, and the same atoms of each slab alone, for up to three pairs of endings. The values are those of the pair with the highest work of separation less what its two cuts cost in the potential. Band edges are those of the unstrained bulk crystals in HSE06, plus any spin–orbit shift from r²SCAN in VASP, lined up by the atoms' potentials in each slab's middle, and followed to the interface along any field there.", "check_against_measurements": {"summary": "The valence offsets were compared with published measurements on 103 pairs, whatever face was measured, and the conduction offsets on 40, many of them derived from measured gaps. They were 0.91 and 0.93 eV off (root mean square). Half of the valence offsets were within 0.38 eV, but 19 missed by over 1 eV, and the worst by 3.9 eV. Sorted afterwards, those with a face that is said to be made neutral by a partly filled plane, or with a warning of a field, did no better than predicting no change, and those with a gap of over 6 eV were about 1.2 eV off. The work and the dipole are unchecked. About a fifth of the library was added after this comparison: most of its magnets, ordered alloys and semimetals, every crystal of over 24 atoms, and those with Pr, Nd or a noble gas.", "properties": {"valence offset": {"bar": "missed, with a mean error in a change of 0.92 eV, against a bar of 0.35 and 1.76 for predicting no change", "least_change_taken_as_resolved": "0.95 eV"}, "conduction offset": {"bar": "missed, with a mean error in a change of 0.70 eV, against a bar of 0.35 and 1.42 for predicting no change", "least_change_taken_as_resolved": "0.95 eV"}}}, "known_limit": "Where our DFT code holds a lanthanide's 4f shell in the core, it uses pslibrary's PAW files with an added f projector. That projector was set by agreement with VASP, so a repeat in VASP isn't wholly independent. Our DFT code often warns that a k-mesh, which is shifted off Γ, lacks the crystal's symmetry. For 107 bulk crystals with that warning, the HSE06 gaps were within 0.1 eV of VASP's. Its effect on the slabs is untested.", "warnings": ["The 4f electrons of Tm are held in the core, as for a trivalent atom.", "Nothing tests whether the two crystals would react, or whether this interface could be grown. Other faces, endings or oxygen contents can give very different values."], "caution": "Some of these results are doubtful; see the notes after them.", "substrate": {"formula": "NaTmS2", "space_group": "R-3m", "lattice_lengths_A": [3.896, 3.896, 19.649], "face": "(10-14)", "cells_in_the_ending": 1, "outer_planes_before_relaxing": "NaTmS₂, NaTmS₂ at 2.9 Å", "hse06_gap_eV": 3.17, "spin_orbit_coupling_included": true, "bare_ionisation_energy_eV": 5.76, "bare_electron_affinity_eV": 2.6}, "film": {"formula": "CuInSe2", "space_group": "I-42d", "lattice_lengths_A": [5.786, 5.786, 11.613], "face": "(110)", "cells_in_the_ending": 1, "outer_planes_before_relaxing": "CuInSe₂, CuInSe₂ at 2.2 Å", "hse06_gap_eV": 0.74, "spin_orbit_coupling_included": true, "bare_ionisation_energy_eV": 5.54, "bare_electron_affinity_eV": 4.8}, "fit": "2 cells of CuInSe₂(110) on 3 of NaTmS₂(10-14), with [1-10] along [20-2-1], in 92.9 Å² and 172 atoms; the film is strained by +0.6% and −2.9% in the plane and +0.7% along its normal", "values": {"valence_offset_eV": 1.39, "conduction_offset_eV": -1.03, "work_of_separation_J_per_m2": 0.55, "shortest_distance_across_A": 2.31, "interface_dipole_eV": 1.17, "alignment": "straddling (type I), with the lower conduction edge in CuInSe₂ and the higher valence edge in CuInSe₂"}, "standard_errors": {}, "definitions": {"valence_offset_eV": "The film's valence edge less the substrate's.", "conduction_offset_eV": "The film's conduction edge less the substrate's.", "work_of_separation_J_per_m2": "The energy to part the interface into two relaxed slabs, with the film still strained.", "shortest_distance_across_A": "The shortest distance between an atom of the substrate and one of the film.", "interface_dipole_eV": "How far joining raises the film's levels against the substrate's, from where a common vacuum level puts them."}, "search": ["the learned potential PET-MAD, with D3's dispersion, relaxed 32 placings, and has a work of separation of 0.60 J/m² for this one", "NaTmS₂ ends, before relaxing and in one cell of its face, in NaTmS₂, NaTmS₂ at 2.9 Å", "CuInSe₂ ends, before relaxing and in one cell of its face, in CuInSe₂, CuInSe₂ at 2.2 Å", "the potential has no spin, and was given Y in place of Tm"], "other_endings": [], "bonding": "shortest distance across 2.31 Å (Cu–S, the film's atom first); contacts within 1.17 times their covalent radii and 0.7 Å of both atoms' shortest: Cu–S 1.1 per nm² at 2.31 Å, In–S 2.2 per nm² at 2.62–2.72 Å, Se–Tm 2.2 per nm² at 2.80–2.89 Å, Se–Na 2.2 per nm² at 2.87–2.89 Å", "structure": {"cell_A": [[0.0, 7.946, 0.0], [-11.688, 0.0, 0.0], [0.0, 0.0, 53.76]], "symbols": "S Na Tm S S Na Tm S S Na Tm S S Na Tm S S Na Tm S S Na Tm S S Na Tm S S Na Tm S S Na Tm S S Na Tm S S Na Tm S S Na Tm S S Na Tm S S Na Tm S S Na Tm S S Na Tm S S Na Tm S S Na Tm S S Na Tm S S Na Tm S S Na Tm S Se Cu In Se Se Cu In Se Se Cu In Se Se Cu In Se Se Cu In Se Se Cu In Se Se Cu In Se Se Cu In Se Se Cu In Se Se Cu In Se Se Cu In Se Se Cu In Se Se Cu In Se Se Cu In Se Se Cu In Se Se Cu In Se Se Cu In Se Se Cu In Se Se Cu In Se Se Cu In Se Se Cu In Se Se Cu In Se", "substrate_atoms": 84, "positions_from_the_learned_potential_A": [[-5.84, 6.44, 6.6], [-7.79, 4.38, 6.73], [-7.79, 0.28, 6.9], [-5.84, 2.21, 6.81], [-7.79, 0.43, 9.54], [-5.84, 6.29, 9.54], [-5.84, 2.36, 9.54], [-3.9, 4.24, 9.63], [-5.84, 2.41, 12.31], [-7.79, 0.3, 12.39], [-7.79, 4.28, 12.39], [-5.84, 6.14, 12.48], [-7.79, 4.32, 15.09], [-5.84, 2.22, 15.18], [-5.84, 6.19, 15.18], [-3.9, 0.11, 15.26], [-5.84, 6.23, 17.87], [-7.79, 4.13, 17.96], [-7.79, 0.15, 17.96], [-5.84, 2.02, 18.04], [-7.77, 0.19, 20.71], [-5.86, 6.06, 20.73], [-5.83, 2.1, 20.82], [-3.88, 4.0, 20.99], [-5.85, 2.18, 23.56], [-7.86, 0.09, 23.55], [-7.89, 4.01, 23.53], [-5.95, 5.89, 24.17], [-1.95, 6.44, 6.6], [-3.89, 4.38, 6.73], [-3.9, 0.28, 6.9], [-1.95, 2.21, 6.81], [-3.9, 0.43, 9.54], [-1.95, 6.29, 9.54], [-1.95, 2.36, 9.54], [-0.0, 4.24, 9.63], [-1.95, 2.41, 12.31], [-3.9, 0.3, 12.39], [-3.9, 4.28, 12.39], [-1.95, 6.14, 12.48], [-3.9, 4.32, 15.09], [-1.95, 2.22, 15.18], [-1.95, 6.19, 15.18], [-0.0, 0.11, 15.26], [-1.95, 6.23, 17.87], [-3.9, 4.13, 17.96], [-3.9, 0.15, 17.96], [-1.95, 2.02, 18.04], [-3.89, 0.18, 20.75], [-1.95, 6.07, 20.79], [-1.95, 2.06, 20.79], [-0.04, 3.98, 20.78], [-1.84, 2.15, 23.71], [-3.99, 0.04, 23.65], [-3.9, 4.08, 23.78], [-1.89, 5.95, 23.71], [-9.74, 6.44, 6.6], [-11.69, 4.38, 6.73], [-11.69, 0.28, 6.9], [-9.74, 2.21, 6.81], [-11.69, 0.43, 9.54], [-9.74, 6.29, 9.54], [-9.74, 2.36, 9.54], [-7.79, 4.24, 9.63], [-9.74, 2.41, 12.31], [-11.69, 0.3, 12.39], [-11.69, 4.28, 12.39], [-9.74, 6.14, 12.48], [-11.69, 4.32, 15.09], [-9.74, 2.22, 15.18], [-9.74, 6.19, 15.18], [-7.79, 0.11, 15.26], [-9.74, 6.23, 17.87], [-11.69, 4.13, 17.96], [-11.69, 0.15, 17.96], [-9.74, 2.02, 18.04], [-0.02, 0.19, 20.71], [-9.72, 6.06, 20.71], [-9.74, 2.07, 20.75], [-7.77, 3.98, 20.83], [-9.82, 2.16, 23.42], [-11.56, 7.94, 23.61], [-11.61, 4.17, 23.43], [-9.71, 5.92, 23.45], [-3.13, 0.03, 46.99], [-1.99, 1.97, 46.23], [-7.91, 1.78, 46.26], [-3.18, 3.73, 47.16], [-0.06, 1.79, 44.91], [-4.21, 3.95, 45.04], [-4.53, 0.02, 44.81], [-5.93, 2.17, 44.67], [-3.05, 4.03, 42.91], [-1.57, 5.92, 42.79], [-1.54, 1.91, 42.77], [-3.08, 7.78, 42.64], [-5.99, 1.82, 40.84], [-10.33, 3.93, 40.72], [-4.48, 3.93, 40.71], [-0.15, 2.07, 40.59], [-3.07, 0.08, 38.78], [-1.57, 1.94, 38.66], [-1.56, 5.92, 38.65], [-3.07, 3.81, 38.53], [-0.15, 1.82, 36.72], [-4.49, 3.93, 36.59], [-4.48, 7.91, 36.59], [-5.99, 2.07, 36.47], [-3.07, 4.05, 34.66], [-1.57, 5.92, 34.53], [-1.56, 1.95, 34.53], [-3.07, 7.78, 34.41], [-5.99, 1.82, 32.6], [-10.33, 3.93, 32.47], [-4.48, 3.93, 32.47], [-0.15, 2.07, 32.35], [-2.9, 0.09, 30.67], [-1.38, 1.92, 30.26], [-1.44, 5.92, 30.31], [-2.92, 3.79, 30.39], [-0.1, 1.8, 28.25], [-4.48, 4.08, 28.67], [-4.46, 7.94, 28.63], [-5.87, 2.14, 28.48], [-3.4, 4.05, 26.56], [-1.83, 5.78, 26.0], [-1.94, 2.0, 26.36], [-3.22, 7.75, 26.41], [-8.97, 4.0, 46.99], [-7.83, 5.94, 46.23], [-2.07, 5.76, 46.26], [-9.02, 7.7, 47.16], [-5.91, 5.76, 44.91], [-10.06, 7.92, 45.04], [-10.37, 3.99, 44.81], [-0.09, 6.14, 44.67], [-8.9, 0.06, 42.91], [-7.41, 1.94, 42.79], [-7.39, 5.88, 42.77], [-8.92, 3.8, 42.64], [-0.15, 5.79, 40.84], [-4.49, 7.9, 40.72], [-10.33, 7.91, 40.71], [-5.99, 6.04, 40.59], [-8.91, 4.05, 38.78], [-7.41, 5.92, 38.66], [-7.41, 1.95, 38.65], [-8.91, 7.78, 38.53], [-5.99, 5.79, 36.72], [-10.33, 7.9, 36.59], [-10.33, 3.93, 36.59], [-0.15, 6.04, 36.47], [-8.91, 0.08, 34.66], [-7.41, 1.94, 34.53], [-7.41, 5.92, 34.53], [-8.91, 3.81, 34.41], [-0.15, 5.79, 32.6], [-4.49, 7.9, 32.47], [-10.33, 7.91, 32.47], [-5.99, 6.04, 32.35], [-8.99, 4.07, 30.52], [-7.55, 5.97, 30.52], [-7.5, 1.94, 30.46], [-9.04, 7.81, 30.22], [-5.99, 5.88, 28.7], [-10.32, 7.82, 28.13], [-10.35, 3.98, 28.27], [-0.23, 6.02, 27.94], [-8.87, 0.05, 26.26], [-7.6, 1.81, 27.0], [-7.19, 6.1, 26.43], [-8.59, 3.86, 26.37]], "relaxed_positions_A": [[-5.84, 6.44, 6.6], [-7.79, 4.38, 6.73], [-7.79, 0.28, 6.9], [-5.84, 2.21, 6.81], [-7.79, 0.43, 9.54], [-5.84, 6.29, 9.54], [-5.84, 2.36, 9.54], [-3.9, 4.24, 9.63], [-5.84, 2.41, 12.31], [-7.79, 0.3, 12.39], [-7.79, 4.28, 12.39], [-5.84, 6.14, 12.48], [-7.79, 4.32, 15.09], [-5.84, 2.22, 15.18], [-5.84, 6.19, 15.18], [-3.9, 0.11, 15.26], [-5.84, 6.23, 17.87], [-7.79, 4.13, 17.96], [-7.79, 0.15, 17.96], [-5.84, 2.02, 18.04], [-7.77, 0.21, 20.65], [-5.86, 6.05, 20.77], [-5.83, 2.09, 20.8], [-3.87, 3.95, 20.96], [-5.86, 2.18, 23.48], [-7.87, 0.07, 23.5], [-7.91, 3.96, 23.48], [-5.96, 5.82, 24.06], [-1.95, 6.44, 6.6], [-3.89, 4.38, 6.73], [-3.9, 0.28, 6.9], [-1.95, 2.21, 6.81], [-3.9, 0.43, 9.54], [-1.95, 6.29, 9.54], [-1.95, 2.36, 9.54], [-0.0, 4.24, 9.63], [-1.95, 2.41, 12.31], [-3.9, 0.3, 12.39], [-3.9, 4.28, 12.39], [-1.95, 6.14, 12.48], [-3.9, 4.32, 15.09], [-1.95, 2.22, 15.18], [-1.95, 6.19, 15.18], [0.0, 0.11, 15.26], [-1.95, 6.23, 17.87], [-3.9, 4.13, 17.96], [-3.9, 0.15, 17.96], [-1.95, 2.02, 18.04], [-3.9, 0.2, 20.69], [-1.95, 6.06, 20.77], [-1.96, 2.05, 20.75], [-0.04, 3.93, 20.75], [-1.85, 2.15, 23.61], [-3.99, 0.02, 23.59], [-3.9, 4.04, 23.71], [-1.88, 5.87, 23.62], [-9.74, 6.44, 6.6], [-11.69, 4.38, 6.73], [-11.69, 0.28, 6.9], [-9.74, 2.21, 6.81], [-11.69, 0.43, 9.54], [-9.74, 6.29, 9.54], [-9.74, 2.36, 9.54], [-7.79, 4.24, 9.63], [-9.74, 2.41, 12.31], [-11.69, 0.3, 12.39], [-11.69, 4.28, 12.39], [-9.74, 6.14, 12.48], [-11.69, 4.32, 15.09], [-9.74, 2.22, 15.18], [-9.74, 6.19, 15.18], [-7.79, 0.11, 15.26], [-9.74, 6.23, 17.87], [-11.69, 4.13, 17.96], [-11.69, 0.15, 17.96], [-9.74, 2.02, 18.04], [-0.02, 0.22, 20.65], [-9.73, 6.05, 20.68], [-9.74, 2.06, 20.72], [-7.77, 3.94, 20.81], [-9.83, 2.15, 23.35], [-11.56, 7.9, 23.62], [-11.61, 4.13, 23.33], [-9.72, 5.84, 23.39], [-3.12, 0.03, 46.94], [-1.98, 1.97, 46.18], [-7.9, 1.78, 46.21], [-3.17, 3.73, 47.12], [-0.05, 1.79, 44.86], [-4.2, 3.95, 44.99], [-4.52, 0.02, 44.77], [-5.92, 2.17, 44.62], [-3.04, 4.03, 42.86], [-1.56, 5.92, 42.74], [-1.53, 1.91, 42.73], [-3.07, 7.78, 42.59], [-5.98, 1.82, 40.79], [-10.32, 3.93, 40.67], [-4.47, 3.93, 40.67], [-0.14, 2.07, 40.54], [-3.06, 0.08, 38.73], [-1.56, 1.94, 38.61], [-1.55, 5.92, 38.61], [-3.06, 3.81, 38.48], [-0.14, 1.82, 36.67], [-4.48, 3.93, 36.55], [-4.47, 7.9, 36.54], [-5.98, 2.07, 36.42], [-3.06, 4.05, 34.61], [-1.56, 5.92, 34.49], [-1.55, 1.95, 34.49], [-3.06, 7.78, 34.36], [-5.98, 1.82, 32.55], [-10.32, 3.93, 32.43], [-4.47, 3.93, 32.42], [-0.14, 2.07, 32.3], [-2.9, 0.09, 30.61], [-1.39, 1.92, 30.22], [-1.44, 5.91, 30.27], [-2.92, 3.78, 30.33], [-0.09, 1.79, 28.2], [-4.47, 4.03, 28.59], [-4.45, 7.91, 28.57], [-5.87, 2.1, 28.42], [-3.42, 4.04, 26.47], [-1.8, 5.75, 25.93], [-1.95, 2.0, 26.33], [-3.19, 7.72, 26.34], [-8.96, 4.0, 46.94], [-7.82, 5.94, 46.18], [-2.06, 5.76, 46.21], [-9.01, 7.7, 47.12], [-5.9, 5.76, 44.86], [-10.05, 7.92, 44.99], [-10.36, 3.99, 44.77], [-0.08, 6.14, 44.62], [-8.89, 0.05, 42.86], [-7.4, 1.94, 42.74], [-7.38, 5.88, 42.73], [-8.91, 3.8, 42.59], [-0.14, 5.79, 40.79], [-4.48, 7.9, 40.67], [-10.32, 7.9, 40.67], [-5.98, 6.04, 40.54], [-8.9, 4.05, 38.73], [-7.4, 5.92, 38.61], [-7.4, 1.95, 38.61], [-8.9, 7.78, 38.48], [-5.98, 5.79, 36.67], [-10.32, 7.9, 36.55], [-10.32, 3.93, 36.54], [-0.14, 6.04, 36.42], [-8.9, 0.08, 34.61], [-7.4, 1.94, 34.49], [-7.4, 5.92, 34.49], [-8.9, 3.81, 34.36], [-0.14, 5.79, 32.55], [-4.48, 7.9, 32.43], [-10.32, 7.9, 32.42], [-5.98, 6.04, 32.3], [-8.98, 4.07, 30.47], [-7.52, 5.95, 30.46], [-7.49, 1.93, 30.42], [-9.02, 7.79, 30.19], [-5.97, 5.84, 28.63], [-10.3, 7.81, 28.11], [-10.33, 3.97, 28.22], [-0.22, 6.0, 27.9], [-8.87, 0.02, 26.21], [-7.6, 1.77, 26.93], [-7.2, 6.06, 26.35], [-8.57, 3.82, 26.29]], "largest_force_eV_per_A": 0.036}, "notes_on_the_results": {"warnings": ["r²SCAN all but closes CuInSe₂'s gap, so its edges are less sure."]}, "run_times": ["structure search with the learned potential PET-MAD and D3 (172 atoms): 188 s on 16 vCPUs (AMD EPYC).", "r²SCAN+rVV10 potentials and edges of a bulk crystal in our DFT code, 2 runs (4 to 8 atoms): 8 to 10 s each on 16 vCPUs (AMD EPYC, Intel Xeon).", "HSE06 band edges of a bulk crystal in our DFT code (4 atoms): 19 s on 16 vCPUs (AMD EPYC).", "HSE06 band edges of a bulk crystal in our DFT code (8 atoms): 13 s on 16 vCPUs (AMD EPYC).", "r²SCAN+rVV10 relaxation of a slab in our DFT code, 3 runs (84 to 172 atoms): 94 to 558 s each on 16 vCPUs (AMD EPYC, Intel Xeon).", "r²SCAN+rVV10 single point of a slab in our DFT code, 3 runs (84 to 172 atoms): 72 to 398 s each on 16 vCPUs (AMD EPYC, Intel Xeon)."]}